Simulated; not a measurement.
{"material": "Fd-3m MgCu₂(111) on R-3m Ba₃V₂O₈(0001)", "family": "metals on semiconductors and insulators", "design": {"substrate": "Ba3V2O8", "film": "MgCu2", "fit": 1}, "method": "One abrupt interface between two stoichiometric slabs in vacuum, at 0 K, with the film strained to the substrate. Indices are on the axes of each space group's standard setting. Each crystal was relaxed beforehand in r²SCAN+rVV10 in VASP. The learned potential PET-MAD ranked its faces and endings, and with D3 chose the arrangement, and but for magnetic metals and some other magnets set the film's thinning and inner displacements and each slab's far face, which DFT holds as they are. r²SCAN+rVV10 in our DFT code (PAW, 480 eV, dipole correction) relaxed up to 6 Å on each side of the interface, and the same atoms of each slab alone, for up to three pairs of endings. The values are those of the pair with the highest work of separation less the cost of its two cuts, which is the potential's less what the bare slabs gain in DFT. Band edges are those of the unstrained bulk crystals in HSE06, plus any spin–orbit shift from r²SCAN in VASP, lined up by the atoms' potentials in each slab's middle, and followed to the interface along any field there.", "check_against_measurements": {"summary": "The barriers were compared with published measurements on 249 pairs, whatever face was measured and with a pair's two barriers related by its measured gap, and were 0.45 eV off for electrons and 0.53 for holes (root mean square), with the largest misses on wide gaps. Their differences between two substrates under one metal beat predicting none, though for electrons only narrowly without the gaps of over 5 eV, but those between two metals on one substrate didn't: they were 0.44 eV off against 0.38, though 70% of those measured at 0.2 eV or more had the right sign. The works were compared with those of 62 pairs, mostly from liquid drops on ceramics or glass and then raised by 28% (the median by which the solid metals' calculated surface energies exceed their liquids' measured surface tensions), and were 0.76 J/m² too high on average, most of all on nitrides, SiC and diamond, and their differences were worse than predicting none (1.04 against 0.54 J/m²). The dipole is unchecked. Where two metals' barriers were calculated to differ by 0.65 eV or more, the measured difference was typically a third of that, so a ranking of metals is the calculation's, and may not hold in real contacts. The 25 electron barriers that were calculated at 0.6 eV or less, with 1.5 eV or more for holes, were 0.5 eV too low on average. About a fifth of the library was added after this comparison: most of its magnets, ordered alloys and semimetals, every crystal of over 24 atoms, and those with Pr, Nd or a noble gas. Eleven electron barriers with those metals, seven of them Cr's, were then 0.77 eV off, or 0.43 without Cr on BN, which was 2.2 eV too low. Three more were stopped unfinished.", "properties": {"electron barrier": {"bar": "missed, with an error in a change of substrate of 0.63 eV, against a bar of 0.40 and 1.31 for predicting no change", "least_change_taken_as_resolved": "0.65 eV"}, "hole barrier": {"bar": "missed, with an error in a change of substrate of 0.80 eV, against a bar of 0.40 and 1.71 for predicting no change", "least_change_taken_as_resolved": "0.8 eV"}}, "failed": {"a barrier's change between two metals on one substrate": "an error of 0.44 eV, against a bar of 0.40 and 0.38 for predicting no change", "work of separation": "an error in a change of 1.04 J/m², against a bar of 0.45 and 0.54 for predicting no change"}}, "known_limit": "Against measurements of liquid metals on crystals with a gap, this method's works of separation did worse than predicting no change. They are those of ideal, clean faces, and can be many times the measured ones, above all on diamond, SiC and nitrides. Our DFT code often warns that a k-mesh, which is shifted off Γ, lacks the crystal's symmetry. For 107 bulk crystals with that warning, the HSE06 gaps were within 0.1 eV of VASP's. Its effect on the slabs is untested.", "warnings": ["Nothing tests how far the two crystals would react in time, or whether this interface could be grown. Other faces, endings or oxygen contents can give very different values."], "caution": "Some of these results are doubtful; see the notes after them.", "substrate": {"formula": "Ba3V2O8", "space_group": "R-3m", "lattice_lengths_A": [5.751, 5.751, 21.286], "face": "(0001)", "cells_in_the_ending": 1, "outer_planes_before_relaxing": "Ba, O₃ at 0.6 Å, V at 1.2 Å, BaO₂ at 2.7 Å", "on_the_relaxed_bare_face": "each element's outermost atom lies at a depth of 0.0 Å for Ba, 0.4 Å for O and 1.0 Å for V", "hse06_gap_eV": 5.34, "r2scan_rvv10_gap_without_spin_orbit_coupling_eV": 4.16, "spin_orbit_coupling_included": true, "bare_ionisation_energy_eV": 5.45, "bare_electron_affinity_eV": 0.11}, "film": {"formula": "MgCu2", "space_group": "Fd-3m", "lattice_lengths_A": [6.94, 6.94, 6.94], "face": "(111)", "cells_in_the_ending": 1, "outer_planes_before_relaxing": "Mg, Cu₃ at 1.5 Å", "on_the_relaxed_bare_face": "each element's outermost atom lies at a depth of 0.0 Å for Mg and 1.2 Å for Cu", "note": "The lattice lengths are the unstrained crystal's, and the bare levels the strained film's.", "bare_work_function_eV": 3.39}, "fit": "4 cells of MgCu₂(111) on 3 of Ba₃V₂O₈(0001), with [1-10] along [10-10], in 85.9 Å² and 189 atoms; the film is strained by +1.5% and +1.5% in the plane and −0.9% along its normal", "values": {"electron_barrier_eV": 0.5, "hole_barrier_eV": 4.84, "work_of_separation_J_per_m2": 1.13, "shortest_distance_across_A": 2.02, "interface_dipole_eV": 2.77}, "standard_errors": {"electron_barrier_eV": 0.2, "hole_barrier_eV": 0.2, "interface_dipole_eV": 0.2}, "definitions": {"electron_barrier_eV": "The substrate's conduction edge less the Fermi level.", "hole_barrier_eV": "The Fermi level less the substrate's valence edge.", "work_of_separation_J_per_m2": "The energy to part the interface into two relaxed slabs, with the film still strained.", "shortest_distance_across_A": "The shortest distance between an atom of the substrate and one of the film.", "interface_dipole_eV": "How far joining raises the film's levels against the substrate's, from where a common vacuum level puts them.", "standard_errors": "Rough allowances for tied endings, a field in a slab, charge in r²SCAN's bands or a semimetal's gap on the k-mesh. They aren't statistical, and leave out the method's own error."}, "search": ["the learned potential PET-MAD, with D3's dispersion, relaxed 30 placings of 3 pairs of endings, and has a work of separation of 1.53 J/m² for this one", "Ba₃V₂O₈ ends, before relaxing and in one cell of its face, in Ba, O₃ at 0.6 Å, V at 1.2 Å, BaO₂ at 2.7 Å", "MgCu₂ ends, before relaxing and in one cell of its face, in Mg, Cu₃ at 1.5 Å"], "other_endings": ["in the same DFT with MgCu₂ ending in Mg, Cu at 0.5 Å, Mg at 1.0 Å, Cu₃ at 2.5 Å, which ranks 0.52 J/m² behind: electron barrier 0.92 eV, hole barrier 4.42 eV, dipole +2.93 eV and work of separation 0.51 J/m², with a bare work function of 3.96 eV for MgCu₂ and Mg–O nearest across (its joined cell's furthest atom, of Mg, moved 0.57 Å)", "in the same DFT with MgCu₂ ending in Cu₃, Mg at 1.5 Å, Cu at 2.0 Å, Mg at 2.5 Å, which ranks 0.53 J/m² behind: electron barrier 1.67 eV, hole barrier 3.67 eV, dipole +2.71 eV and work of separation 0.50 J/m², with a bare work function of 4.49 eV for MgCu₂ and Cu–O nearest across (its joined cell's furthest atom, of O, moved 0.66 Å)"], "bonding": "shortest distance across 2.02 Å (Mg–O, the film's atom first); contacts within 1.17 times their covalent radii and 0.7 Å of both atoms' shortest: Mg–O 11.6 per nm² at 2.02–2.12 Å, Cu–Ba 9.3 per nm² at 3.12–3.85 Å", "structure": {"cell_A": [[0.0, 9.961, 0.0], [-8.626, -4.98, 0.0], [0.0, 0.0, 46.08]], "symbols": "Ba O O O V O Ba O V O O O Ba Ba O O O V O Ba O V O O O Ba Ba O O O V O Ba O V O O O Ba Ba O O O V O Ba O V O O O Ba Ba O O O V O Ba O V O O O Ba Ba O O O V O Ba O V O O O Ba Ba O O O V O Ba O V O O O Ba Ba O O O V O Ba O V O O O Ba Ba O O O V O Ba O V O O O Ba Cu Mg Cu Cu Cu Mg Cu Mg Cu Cu Cu Mg Cu Mg Cu Cu Cu Mg Cu Mg Cu Cu Cu Mg Cu Mg Cu Cu Cu Mg Cu Mg Cu Cu Cu Mg Cu Mg Cu Cu Cu Mg Cu Mg Cu Cu Cu Mg Cu Mg Cu Cu Cu Mg Cu Mg Cu Cu Cu Mg Cu Mg Cu Cu Cu Mg Cu Mg Cu Cu Cu Mg", "substrate_atoms": 117, "positions_from_the_learned_potential_A": [[-2.87, 4.98, 6.96], [-1.48, 2.44, 7.42], [-4.25, 2.48, 7.42], [-2.9, 0.06, 7.41], [-2.87, 1.66, 8.01], [-5.75, -0.01, 9.43], [-5.75, 3.33, 9.5], [-2.87, 1.64, 9.72], [-0.0, 0.0, 11.14], [-4.27, 4.17, 11.71], [-7.23, 4.17, 11.71], [-5.75, 1.62, 11.71], [-2.88, 1.66, 12.28], [-5.75, 3.32, 13.91], [-4.35, 0.81, 14.49], [-1.4, 0.81, 14.49], [-2.88, 3.36, 14.49], [-0.0, 0.0, 15.07], [-5.75, 3.32, 16.51], [-2.88, 1.66, 16.64], [-2.88, 4.98, 16.77], [-5.75, 3.32, 18.22], [-7.15, 2.51, 18.8], [-4.35, 2.51, 18.8], [-5.75, 4.94, 18.8], [-5.75, 0.0, 19.38], [-2.88, 1.66, 21.01], [-4.35, 4.13, 21.58], [-7.15, 4.13, 21.58], [-5.75, 1.7, 21.58], [-5.75, 3.32, 22.16], [-2.8, 1.66, 23.76], [-5.73, -0.03, 23.63], [-5.78, 3.3, 23.87], [-2.87, 1.67, 25.44], [-4.3, 0.83, 25.95], [-1.44, 0.86, 26.04], [-2.89, 3.34, 25.98], [-5.75, 3.31, 26.51], [-5.74, -0.0, 6.96], [-4.36, 7.42, 7.42], [-7.12, -2.5, 7.42], [-5.77, 5.04, 7.41], [-5.75, 6.64, 8.01], [-0.0, 9.95, 9.43], [-8.62, -1.65, 9.5], [-5.75, 6.62, 9.72], [-2.88, 4.98, 11.14], [-7.15, -0.81, 11.71], [-1.48, 4.17, 11.71], [-0.0, 1.62, 11.71], [-5.75, -3.32, 12.28], [-0.0, 3.32, 13.91], [-7.23, -4.17, 14.49], [-4.27, 5.79, 14.49], [-5.75, -1.62, 14.49], [-2.88, 4.98, 15.07], [-8.63, -1.66, 16.51], [-5.75, -3.32, 16.64], [-5.75, -0.0, 16.77], [-0.0, 3.32, 18.22], [-1.4, 2.51, 18.8], [-7.23, -2.47, 18.8], [0.0, 4.94, 18.8], [-8.63, -4.98, 19.38], [-5.75, -3.32, 21.01], [-7.23, -0.85, 21.58], [-1.4, 4.13, 21.58], [-0.0, 1.7, 21.58], [-8.63, -1.66, 22.14], [-5.79, -3.27, 23.72], [-0.02, 0.04, 23.64], [-0.01, 3.3, 23.86], [-5.75, -3.31, 25.4], [-7.18, -4.13, 25.97], [-4.3, 5.82, 25.91], [-5.72, -1.67, 25.99], [-0.0, 3.26, 26.4], [-8.62, 4.98, 6.96], [-7.23, 2.44, 7.42], [-1.37, 7.46, 7.42], [-0.02, 5.04, 7.41], [-8.63, 1.66, 8.01], [-2.88, 4.97, 9.43], [-2.87, -1.65, 9.5], [-8.62, 1.64, 9.72], [-5.75, 0.0, 11.14], [-1.4, -0.81, 11.71], [-4.35, -0.81, 11.71], [-2.88, 6.6, 11.71], [-8.63, 1.66, 12.28], [-2.88, -1.66, 13.91], [-1.48, 5.79, 14.49], [-7.15, 0.81, 14.49], [-0.0, 8.35, 14.49], [-5.75, 0.0, 15.07], [-2.88, -1.66, 16.51], [0.0, 6.64, 16.64], [-0.0, -0.0, 16.77], [-2.88, -1.66, 18.22], [-4.27, -2.47, 18.8], [-1.48, 7.49, 18.8], [-2.88, -0.04, 18.8], [-2.88, 4.98, 19.38], [-0.0, 6.64, 21.01], [-1.48, -0.85, 21.58], [-4.27, -0.85, 21.58], [-2.88, 6.68, 21.58], [-2.88, 8.3, 22.15], [-0.23, 6.5, 23.68], [-2.83, 4.99, 23.62], [-2.9, -1.66, 23.87], [-8.6, 1.69, 25.33], [-1.28, 5.87, 26.33], [-7.16, 0.87, 25.92], [-8.59, 3.36, 25.89], [-2.9, -1.61, 26.46], [-3.32, 1.11, 39.12], [-1.88, 8.58, 38.63], [-4.04, 2.36, 37.22], [-1.88, 1.11, 37.21], [-4.04, -0.13, 37.21], [-1.88, 8.58, 35.68], [-4.76, -1.38, 35.25], [-3.32, 1.11, 34.75], [-1.17, 7.35, 33.29], [-3.33, -1.37, 33.26], [-1.16, -0.12, 33.26], [-3.33, 1.11, 31.78], [-1.89, 8.6, 31.31], [-4.76, -1.38, 30.54], [-2.61, -0.08, 29.36], [-4.75, 1.12, 29.34], [-2.58, 7.28, 29.42], [-2.95, 5.0, 27.14], [-3.32, 6.09, 39.12], [-1.88, 3.6, 38.63], [-4.04, 7.34, 37.22], [-1.88, 6.09, 37.21], [-4.04, 4.85, 37.21], [-1.88, 3.6, 35.68], [-4.76, 3.6, 35.25], [-3.32, 6.09, 34.75], [-1.15, 2.34, 33.29], [-3.33, 3.6, 33.28], [-1.16, 4.84, 33.3], [-3.37, 6.11, 31.83], [-1.89, 3.53, 31.36], [-4.77, 3.6, 30.62], [-2.54, 4.89, 29.55], [-4.71, 6.03, 29.29], [-2.64, 2.39, 29.32], [-5.78, 0.0, 27.15], [-7.63, -1.38, 39.12], [-6.2, 6.09, 38.63], [-8.35, -0.13, 37.22], [-6.19, -1.38, 37.21], [-8.35, -2.62, 37.21], [-6.19, 6.09, 35.68], [-0.44, 1.11, 35.25], [-7.63, -1.38, 34.75], [-5.47, 4.85, 33.25], [-7.63, -3.87, 33.23], [-5.47, -2.61, 33.25], [-7.59, -1.4, 31.8], [-6.16, 6.1, 31.25], [-0.45, 1.14, 30.6], [-6.93, -2.59, 29.32], [-0.43, 3.68, 29.46], [-6.96, 4.85, 29.35], [-0.44, 6.19, 28.2], [-7.63, 3.6, 39.12], [-6.2, 1.11, 38.63], [-8.35, 4.85, 37.22], [-6.19, 3.6, 37.21], [-8.35, 2.36, 37.21], [-6.19, 1.11, 35.68], [-0.44, 6.09, 35.25], [-7.63, 3.6, 34.75], [-5.47, -0.14, 33.26], [-7.62, 1.12, 33.3], [-5.47, 2.37, 33.27], [-7.62, 3.65, 31.8], [-6.18, 1.12, 31.32], [-0.43, 6.11, 31.0], [-6.97, 2.37, 29.39], [-0.46, 8.58, 29.37], [-6.98, -0.11, 29.39], [-8.61, 4.95, 27.2]], "relaxed_positions_A": [[-2.87, 4.98, 6.96], [-1.48, 2.44, 7.42], [-4.25, 2.48, 7.42], [-2.9, 0.06, 7.41], [-2.87, 1.66, 8.01], [-5.75, -0.01, 9.43], [-5.75, 3.33, 9.5], [-2.87, 1.64, 9.72], [-0.0, 0.0, 11.14], [-4.27, 4.17, 11.71], [-7.23, 4.17, 11.71], [-5.75, 1.62, 11.71], [-2.88, 1.66, 12.28], [-5.75, 3.32, 13.91], [-4.35, 0.81, 14.49], [-1.4, 0.81, 14.49], [-2.88, 3.36, 14.49], [0.0, 0.0, 15.07], [-5.75, 3.32, 16.51], [-2.88, 1.66, 16.64], [-2.88, 4.98, 16.77], [-5.75, 3.32, 18.22], [-7.15, 2.51, 18.8], [-4.35, 2.51, 18.8], [-5.75, 4.94, 18.8], [-5.75, 0.0, 19.38], [-2.88, 1.66, 21.01], [-4.35, 4.13, 21.58], [-7.15, 4.13, 21.58], [-5.75, 1.7, 21.58], [-5.75, 3.32, 22.17], [-2.83, 1.63, 23.67], [-5.72, -0.03, 23.68], [-5.78, 3.3, 23.87], [-2.87, 1.66, 25.37], [-4.32, 0.84, 25.93], [-1.44, 0.83, 25.99], [-2.87, 3.33, 25.92], [-5.73, 3.31, 26.53], [-5.74, -0.0, 6.96], [-4.36, 7.42, 7.42], [-7.12, -2.5, 7.42], [-5.77, 5.04, 7.41], [-5.75, 6.64, 8.01], [-0.0, 9.95, 9.43], [-8.62, -1.65, 9.5], [-5.75, 6.62, 9.72], [-2.88, 4.98, 11.14], [-7.15, -0.81, 11.71], [-1.48, 4.17, 11.71], [0.0, 1.62, 11.71], [-5.75, -3.32, 12.28], [0.0, 3.32, 13.91], [-7.23, -4.17, 14.49], [-4.27, 5.79, 14.49], [-5.75, -1.62, 14.49], [-2.88, 4.98, 15.07], [-8.63, -1.66, 16.51], [-5.75, -3.32, 16.64], [-5.75, 0.0, 16.77], [0.0, 3.32, 18.22], [-1.4, 2.51, 18.8], [-7.23, -2.47, 18.8], [0.0, 4.94, 18.8], [-8.63, -4.98, 19.38], [-5.75, -3.32, 21.01], [-7.23, -0.85, 21.58], [-1.4, 4.13, 21.58], [0.0, 1.7, 21.58], [-8.63, -1.66, 22.16], [-5.81, -3.3, 23.65], [-0.01, 0.08, 23.68], [-0.01, 3.29, 23.86], [-5.76, -3.32, 25.35], [-7.17, -4.15, 25.96], [-4.29, 5.82, 25.87], [-5.74, -1.67, 25.96], [-0.01, 3.2, 26.43], [-8.62, 4.98, 6.96], [-7.23, 2.44, 7.42], [-1.37, 7.46, 7.42], [-0.02, 5.04, 7.41], [-8.63, 1.66, 8.01], [-2.88, 4.97, 9.43], [-2.87, -1.65, 9.5], [-8.62, 1.64, 9.72], [-5.75, 0.0, 11.14], [-1.4, -0.81, 11.71], [-4.35, -0.81, 11.71], [-2.88, 6.6, 11.71], [-8.63, 1.66, 12.28], [-2.88, -1.66, 13.91], [-1.48, 5.79, 14.49], [-7.15, 0.81, 14.49], [0.0, 8.35, 14.49], [-5.75, 0.0, 15.07], [-2.88, -1.66, 16.51], [0.0, 6.64, 16.64], [0.0, 0.0, 16.77], [-2.88, -1.66, 18.22], [-4.27, -2.47, 18.8], [-1.48, 7.49, 18.8], [-2.88, -0.04, 18.8], [-2.88, 4.98, 19.38], [0.0, 6.64, 21.01], [-1.48, -0.85, 21.58], [-4.27, -0.85, 21.58], [-2.88, 6.68, 21.58], [-2.87, 8.3, 22.16], [-0.22, 6.46, 23.61], [-2.84, 4.98, 23.66], [-2.9, -1.67, 23.86], [-8.62, 1.68, 25.27], [-1.28, 5.87, 26.28], [-7.17, 0.88, 25.9], [-8.6, 3.34, 25.84], [-2.94, -1.61, 26.49], [-3.31, 1.12, 39.19], [-1.88, 8.59, 38.7], [-4.04, 2.36, 37.29], [-1.88, 1.12, 37.29], [-4.04, -0.13, 37.29], [-1.88, 8.58, 35.75], [-4.75, -1.37, 35.32], [-3.31, 1.11, 34.82], [-1.16, 7.35, 33.35], [-3.32, -1.37, 33.32], [-1.15, -0.11, 33.33], [-3.32, 1.12, 31.84], [-1.86, 8.61, 31.36], [-4.74, -1.36, 30.62], [-2.58, -0.07, 29.42], [-4.74, 1.11, 29.4], [-2.56, 7.3, 29.46], [-2.94, 4.99, 27.11], [-3.31, 6.1, 39.19], [-1.88, 3.61, 38.7], [-4.04, 7.35, 37.29], [-1.88, 6.1, 37.29], [-4.04, 4.85, 37.29], [-1.88, 3.6, 35.75], [-4.75, 3.61, 35.32], [-3.31, 6.09, 34.82], [-1.15, 2.35, 33.33], [-3.33, 3.61, 33.34], [-1.15, 4.84, 33.36], [-3.35, 6.12, 31.87], [-1.88, 3.59, 31.4], [-4.76, 3.62, 30.67], [-2.56, 4.91, 29.53], [-4.7, 6.06, 29.35], [-2.62, 2.4, 29.4], [-5.8, 0.0, 27.15], [-7.63, -1.37, 39.19], [-6.19, 6.1, 38.7], [-8.35, -0.13, 37.29], [-6.19, -1.37, 37.29], [-8.35, -2.62, 37.29], [-6.19, 6.09, 35.75], [-0.44, 1.12, 35.32], [-7.63, -1.38, 34.82], [-5.47, 4.86, 33.32], [-7.62, -3.85, 33.3], [-5.46, -2.61, 33.31], [-7.58, -1.38, 31.85], [-6.15, 6.11, 31.3], [-0.45, 1.15, 30.63], [-6.92, -2.57, 29.38], [-0.42, 3.71, 29.48], [-6.95, 4.86, 29.39], [-0.41, 6.19, 28.19], [-7.63, 3.61, 39.19], [-6.19, 1.12, 38.7], [-8.35, 4.86, 37.29], [-6.19, 3.61, 37.29], [-8.35, 2.36, 37.29], [-6.19, 1.11, 35.75], [-0.44, 6.1, 35.32], [-7.63, 3.6, 34.82], [-5.45, -0.13, 33.33], [-7.62, 1.13, 33.36], [-5.46, 2.38, 33.33], [-7.62, 3.65, 31.85], [-6.18, 1.13, 31.38], [-0.43, 6.11, 31.01], [-6.95, 2.39, 29.44], [-0.43, 8.59, 29.39], [-6.96, -0.1, 29.42], [-8.62, 4.92, 27.19]], "largest_force_eV_per_A": 0.041}, "notes_on_the_results": {"warnings": ["The Fermi level has reached r²SCAN's own conduction band, whose carriers hold it back, so the barriers are less sure. The edges are read just behind the relaxed atoms.", "The joined cell has rearranged, moving an atom of Mg in MgCu₂ by 2.4 Å, and another search could end elsewhere."]}, "run_times": ["structure search with the learned potential PET-MAD and D3 (189 atoms): 449 s on 16 vCPUs (AMD EPYC).", "r²SCAN+rVV10 potentials and edges of a bulk crystal in our DFT code (13 atoms): 6 s on 16 vCPUs (AMD EPYC).", "HSE06 band edges of a bulk crystal in our DFT code (13 atoms): 21 s on 16 vCPUs (AMD EPYC).", "r²SCAN+rVV10 relaxation of a slab in our DFT code, 7 runs (72 to 189 atoms): 53 to 1,189 s each on 16 vCPUs (AMD EPYC, Intel Xeon).", "r²SCAN+rVV10 single point of a slab in our DFT code, 3 runs (189 atoms): 323 to 699 s each on 60 vCPUs (AMD EPYC, Intel Xeon).", "r²SCAN+rVV10 single point of a slab in our DFT code, 4 runs (72 to 117 atoms): 72 to 280 s each on 16 vCPUs (AMD EPYC, Intel Xeon)."]}